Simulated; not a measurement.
{"formula": "Li2H4TeO6", "space_group": "C2/c", "property": "effective masses", "method": {"name": "r²SCAN+rVV10 without spin–orbit coupling or phonons, as the bare bands' conductivity masses, averaged over each edge's carriers at 300 K", "program": "The DFT code and BoltzTraP2 26.3.1", "known_error": "We have no test on bands as narrow as its holes', whose masses depend strongly on the functional, and whose real carriers often hop as small polarons, while in our tests the electrons' masses of 12 semiconductors were 8% off HSE06's."}, "notes": ["The layers lie in the ab plane.", "A carrier's mass is the harmonic mean over directions.", "The distance to the next band is the least at one k-point, among the states within 0.1 eV of the edge.", "Coordinates of k are in the reciprocal axes of the conventional cell.", "The remaining notes are on the crystal's structure and ground state.", "The gap in r²SCAN+rVV10 is typically 20 to 30% too narrow, by our tests."], "values": {"electron_mass_mₑ": 0.56, "electron_masses_by_direction_mₑ": {"at 10° from c": 0.54, "at 10° from the normal to the bc plane": 0.57, "along b": 0.58}, "electron_mass_within_layers_mₑ": 0.58, "electron_density_of_states_mass_mₑ": 0.55, "effective_density_of_conduction_states_at_300_K_per_cm3": 1e+19, "conduction_bottom_at": "Γ", "distance_to_the_next_conduction_band_eV": 1.31, "hole_mass_mₑ": 6.1, "hole_masses_by_direction_mₑ": {"at 16° from [10−1]": 4.2, "along b": 4.8, "at 12° from [101]": 24}, "hole_mass_within_layers_mₑ": 5.4, "hole_density_of_states_mass_mₑ": 9.7, "effective_density_of_valence_states_at_300_K_per_cm3": 7.6e+20, "valence_top_at": "near k = (0.15, 0.99, 0.24)", "distance_to_the_next_valence_band_eV": 0.0}, "structure": {"cell": {"a": 5.279, "b": 9.152, "c": 8.888, "beta": 94.55}, "sites": [["Li", "4e", 0, 0.1358, 0.25], ["Li", "4e", 0, 0.7937, 0.25], ["H", "8f", 0.0625, 0.3255, 0.0259], ["H", "8f", 0.2074, 0.0615, 0.5248], ["Te", "4e", 0, 0.4744, 0.25], ["O", "8f", 0.1316, 0.312, 0.132], ["O", "8f", 0.1404, 0.3843, 0.6297], ["O", "8f", 0.1722, 0.041, 0.6313]], "relaxed_in": "r²SCAN+rVV10", "starting_structure": "a guess, made by putting other elements into another crystal's structure, and relaxing or resizing it with learned potentials"}, "ground_state": {"method": "r²SCAN+rVV10", "program": "dft", "energy_above_hull_meV_per_atom": 0, "magnetic_order": "none"}, "run_times": {"this_property": ["r²SCAN+rVV10 single point with band energies, 5 runs (26 atoms, 48 k-points): from 10 s (bands at 80 k-points) to 22 s (bands at 286 k-points) on 16 vCPUs, summing to 76 s.", "r²SCAN+rVV10 single point with band energies (26 atoms, 48 k-points, bands at 1 k-point): 15 s on 4 vCPUs (Intel Xeon).", "BoltzTraP2, band interpolation and Boltzmann transport (26 atoms, 5 bands, 419 irreducible k-points): 7 s on 4 vCPUs (AMD EPYC).", "Together these used 22 vCPU-minutes."]}}